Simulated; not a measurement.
{"film": "amorphous Sn–Zn oxide (Sn:Zn = 1:1)", "defect": "one H in an oxygen vacancy", "series": "Single H atoms in oxygen vacancies in amorphous Sn–Zn oxide (Sn:Zn = 1:1), from site to site", "method": "Plane-wave PAW DFT in our DFT code, at the one k-point (¼, ¼, ¼) and at the film's own fixed lattice. r²SCAN found the structures, with the middle of a smooth cutoff at 330 eV in the searches and then at 540 eV. HSE06, DD-PBE0 and HISS are single points at those structures, at 510 eV. DD-PBE0 has 1/ε∞ = 0.263 of exact exchange, by the film's calculated ε∞, and HISS is a double range-separated hybrid. An even number of electrons was relaxed without spin, and then tested for a lower magnetic state in r²SCAN, but in the hybrids only at saddles with a narrow gap. \"HSE06, relaxed\" is no single point, but has each structure converged again in HSE06. At each charge DFT relaxed starting structures about the site, and for a full shell that stayed there a learned potential proposed more. The lowest form at the site was taken, which needn't be the lowest in the cell. Where hops were searched, it then settled, step by step, into any lower minimum that it reaches with its electrons kept, either over less than 0.2 eV or, if that minimum is no hop away, by a way no higher than its lowest hop. Values are for the settled form unless they say otherwise. Only forms with the H on metal were searched, and a hydroxyl beside trapped electrons may lie lower, as one did by 1.1 eV in r²SCAN in a cell of amorphous SnO₂. Further electrons count as the defect's if a metal within 4.2 Å of the H has a good share of them, so their trap may be a new bond beside it. Some starts at −1 moved metals, an O or the H by 1 to 3 Å to make room for one, and how fast such a form arises is unknown. The learned potential followed up only the first round of those starts, and only where that gave a new or lower form. A hop moves an O or H by over 1.5 Å to another site, or changes what an H is bonded to. It keeps any trapped electrons at every minimum and saddle on its way, and in r²SCAN has a barrier back of at least 0.15 eV. Its barrier is r²SCAN's highest saddle over the start, with no zero-point energy or correction for images. Where it has several, those within 0.1 eV of that one were tested too, and some lower ones, as where its prefactor is large. Its rate adds the waiting time over any of them that lengthens the wait by a quarter or more in some method. An untested one may still be the slowest. A rate is along that one way, and counts no time in any minimum but the start. A hop's end may fall further. A single hop may be undone, so these aren't the activation energies of diffusion. Climbing-image nudged elastic bands (NEBs) ran towards the likeliest neighbouring minima. A saddle was sought at each hump, and any that converged was relaxed down both sides, until saddles, or NEBs with no hump, joined the two ends, or a few rounds had run. The lowest hops found are given, with each sort of end in turn. Rates are from harmonic transition-state theory with quantum modes and no thermal expansion, times Skodje and Truhlar's tunnelling factor for a parabolic barrier. A prefactor is one saddle's rate divided by exp(−barrier/kT), so it includes the zero-point energy, which the barrier leaves out. Every method's rate has r²SCAN's prefactor, in which any other mode within 15 cm⁻¹ of zero counts as 15. The modes are the whole cell's, at the lower cutoff. Structures and charges are r²SCAN's. A metal counts as bonded to O and to H within 2.6 and 2.35 Å for Sn and 2.5 and 2.25 Å for Zn. A bond to O is broken or made if it passes that by 0.15 Å on both sides. Coordinates are in Å from the O, the vacant site, the H or the middle of two H.", "film's_making": "The film is modelled by 6 cubic and periodic cells of 155 atoms, with no surface and no hydrogen of their own. They're fully oxidised (Sn at +4, Zn at +2), so no cation dopes them, and they have no carriers. A learned potential cooled each from a melt, at 30 K/ps from 1,900 to 700 K, at no pressure. Its cations began mixed at random, and cells so small can't show whether they would separate. r²SCAN relaxed the cells to zero pressure, though a cube keeps a shear stress, mostly of 1 to 2 GPa, and aged them: it put a vacancy (neutral, and +2) or a proton at each O, or a hydride beside each metal atom, relaxed, undid that and relaxed again, and kept forms that were over 0.04 eV lower with no O–O or metal–metal bond. A wider search can still find lower ones. A sputtered or ALD film isn't made so, and its structure may differ.", "known_errors": "A random sample of defects was repeated, across some tens of amorphous oxides of In or Sn with various other cations. At the same structures, 55 r²SCAN barriers differed in VASP by 0.04 eV (root mean square; 5% of their mean). Against the RPA at the same structures, 227 barriers differed by 14% of their mean in r²SCAN, 8% in HSE06, 7% in DD-PBE0 and 18% in HISS (root mean squares). On average r²SCAN's were 7% lower, and HISS's 7% higher. The following tests are of the same methods in amorphous In–Ga–Zn oxides, and not in this film. At 34 sites r²SCAN's search was repeated with twice the effort and another seed. Of their 50 lowest barriers, 37 stayed within 0.05 eV. The rest moved by a median of 24%, and three several-fold, mostly as the defect began in another form. At the full cutoff and with opposite finite differences, 12 hops' r²SCAN prefactors moved by 0.08 of a decade (root mean square; 20%), but the harmonic approximation itself wasn't tested. Converged again in cells eight times as large, in r²SCAN at the lower cutoff, 61 barriers moved by 0.10 eV (root mean square; 12% of their mean), and most where the defect rearranges the film widely. Nine more had saddles whose filled level lay over r²SCAN's conduction edge or within 0.3 eV of it, and at least four of those ionised. Even with their electrons kept at the defect, the nine fell by 25% on average (17% in HSE06 at those structures), and two by over 75%.", "lab_check": "Nothing that this method gives for defects in this film has been checked against measurements. Against six measured amorphous oxides with Sn or Mg, HSE06's gaps were on average 31% too narrow, and HISS's and DD-PBE0's 12 and 15% off (root mean squares). What follows is of the same method in oxides of In, Ga and Zn alone. We found no measured barrier or rate that is known to be this defect's, so these values are unchecked. Models of films' anneals and transistors' drift that were built on like calculations have missed their tests against measurements.", "cell": {"atoms": "Sn31 Zn31 O93", "side_Å": 12.52, "film's_density_g/cm³": 6.2}, "site": "cell 5, site 131 (SnZn2), an O that was chosen at random, apart from its cell's others", "charges": [{"charge": "+1", "start": {"vacant_O_site_in_the_perfect_film": {"its_metals_(and_how_many_O_each_has)": "Zn at 1.89 Å (4 O), Zn at 1.97 Å (4 O), Sn at 2.02 Å (6 O)", "Bader_charge_e": -1.26, "electron's_potential_energy_over_the_mean_at_O_eV": 0.69}, "hydrogen_is": "H on metal", "hydrogen": [{"nearest_O_Å": 2.599, "its_metals": "Zn at 1.65 Å (3 O), Sn at 1.98 Å (5 O)", "Bader_charge_e": -0.44}]}, "search": "36 relaxations at neighbouring places, 24 NEBs and 29 saddles", "ionising": "It can give electrons to the conduction band, as it becomes a hydroxyl. In r²SCAN the lowest such way found has its top 1.56 eV over the start. That is only an upper bound, and has no rate, since the band lies well over its true edge at this k-point.", "hops": [{"hop": "H moves among the metals", "saddles_on_the_way": 2, "H_moves_Å": [2.79], "film's_change": {"furthest_move": "O by 1.17 Å", "move_over_0.5_Å": "1 O and 4 Zn", "bonds_broken": "2 Zn–O", "bonds_made": "1 Sn–O and 3 Zn–O"}, "saddle": {"its_unstable_mode_moves_most": "H", "hydrogen": [{"nearest_O_Å": 2.436, "its_metals": "Zn at 1.75 Å (4 O)", "Bader_charge_e": -0.44}], "atoms_within_3.5_Å_of_the_moving_H_xyz": "H 0.00 0.00 0.00; Zn -1.64 -0.49 0.33; Zn 0.07 0.13 2.32; O -1.44 1.03 1.67; Sn -0.72 0.65 -2.34; O -0.97 -2.39 -0.32; O -2.31 -0.36 -1.66; O 1.00 1.63 -2.24; O -0.03 -1.25 -2.73; O 1.78 1.14 2.32; Zn 1.79 -1.67 -2.44", "imaginary_wavenumber_cm⁻¹": 478}, "end": {"hydrogen_is": "H on metal", "hydrogen": [{"nearest_O_Å": 2.421, "its_metals": "Sn at 1.80 Å (5 O), Zn at 2.06 Å (4 O)", "Bader_charge_e": -0.43}]}, "end_over_the_start_eV": {"r²SCAN": 0.74, "HSE06": 0.77, "DD-PBE0": 0.77, "HISS": 0.86, "HSE06, relaxed": 0.78}, "barrier_eV": {"r²SCAN": 1.24, "HSE06": 1.27, "DD-PBE0": 1.27, "HISS": 1.36, "HSE06, relaxed": 1.27}, "barrier's_range_across_methods": {"eV": 0.12, "percent_of_their_mean": 9}, "zero-point_change_eV": -0.05, "rates": {"100 °C": {"prefactor_THz": 43.0, "log10_of_the_rate_per_second": {"r²SCAN": -3.1, "HSE06": -3.5, "DD-PBE0": -3.5, "HISS": -4.7, "HSE06, relaxed": -3.5}, "range_in_decades": 1.6, "H's_rate_over_D's": 1.9}, "250 °C": {"prefactor_THz": 30.0, "log10_of_the_rate_per_second": {"r²SCAN": 1.5, "HSE06": 1.3, "DD-PBE0": 1.2, "HISS": 0.4, "HSE06, relaxed": 1.3}, "range_in_decades": 1.1, "H's_rate_over_D's": 1.6}, "400 °C": {"prefactor_THz": 26.0, "log10_of_the_rate_per_second": {"r²SCAN": 4.1, "HSE06": 3.9, "DD-PBE0": 3.9, "HISS": 3.2, "HSE06, relaxed": 3.9}, "range_in_decades": 0.9, "H's_rate_over_D's": 1.5}}}, {"hop": "from H on metal to a hydroxyl", "saddles_on_the_way": 1, "H_moves_Å": [2.46], "film's_change": {"furthest_move": "Sn by 0.48 Å", "bonds_broken": "1 Sn–O and 1 Zn–O"}, "saddle": {"its_unstable_mode_moves_most": "H", "hydrogen": [{"nearest_O_Å": 1.363, "next_O_Å": 2.66, "between_those_O_Å": 3.0, "nearest_O's_metals": "Sn at 2.04 Å (6 O), Sn at 2.10 Å (6 O), Zn at 2.33 Å (4 O)", "its_metals": "Zn at 1.91 Å (3 O)", "Bader_charge_e": 0.06}], "atoms_within_3.5_Å_of_the_moving_H_xyz": "H 0.00 0.00 0.00; O -1.01 -0.60 -0.69; Zn 0.27 1.21 1.45; Sn 2.05 -1.20 0.45; Zn -2.12 1.34 -0.04; O 0.51 -2.28 1.28; O 1.81 -1.25 -1.55; Sn -1.25 -2.40 0.23; O -1.95 -1.23 1.75; O -1.25 2.56 1.10; O -0.24 0.39 -3.20; Sn -1.91 -0.61 -2.59; O -2.39 1.41 -2.00; O -0.21 0.77 3.38; Zn 1.58 -0.14 -3.09", "imaginary_wavenumber_cm⁻¹": 1382}, "end": {"hydrogen_is": "a hydroxyl", "hydrogen": [{"nearest_O_Å": 1.017, "next_O_Å": 1.58, "between_those_O_Å": 2.58, "nearest_O's_metals": "Sn at 2.08 Å (6 O), Sn at 2.09 Å (6 O)", "Bader_charge_e": 0.63}], "trapped_electrons": {"of_the_highest_filled_level": "Sn with 4 O has 19% (and gains 0.83 e), Zn with 3 O has 17% (and gains 0.30 e)", "closest_of_those_metals": "Sn–Zn at 2.80 Å, against 3.56 in the perfect film"}}, "end_over_the_start_eV": {"r²SCAN": 0.14, "HSE06": 0.09, "DD-PBE0": 0.11, "HISS": 0.27, "HSE06, relaxed": 0.02}, "barrier_eV": {"r²SCAN": 1.25, "HSE06": 1.32, "DD-PBE0": 1.35, "HISS": 1.59, "HSE06, relaxed": 1.32}, "barrier's_range_across_methods": {"eV": 0.34, "percent_of_their_mean": 25}, "zero-point_change_eV": -0.1, "rates": {"100 °C": {"prefactor_THz": 1900.0, "log10_of_the_rate_per_second": {"r²SCAN": -1.5, "HSE06": -2.6, "DD-PBE0": -3.0, "HISS": -6.2, "HSE06, relaxed": -2.5}, "range_in_decades": 4.6, "H's_rate_over_D's": 5.5}, "250 °C": {"prefactor_THz": 430.0, "log10_of_the_rate_per_second": {"r²SCAN": 2.6, "HSE06": 1.9, "DD-PBE0": 1.6, "HISS": -0.7, "HSE06, relaxed": 1.9}, "range_in_decades": 3.3, "H's_rate_over_D's": 2.4}, "400 °C": {"prefactor_THz": 260.0, "log10_of_the_rate_per_second": {"r²SCAN": 5.1, "HSE06": 4.5, "DD-PBE0": 4.3, "HISS": 2.5, "HSE06, relaxed": 4.5}, "range_in_decades": 2.6, "H's_rate_over_D's": 1.9}}}, {"hop": "from H on metal to a hydroxyl", "saddles_on_the_way": 1, "H_moves_Å": [2.94], "film's_change": {"furthest_move": "Sn by 1.03 Å", "move_over_0.5_Å": "1 Sn and 1 O", "bonds_broken": "2 Sn–O", "bonds_made": "1 Zn–O"}, "saddle": {"its_unstable_mode_moves_most": "H", "hydrogen": [{"nearest_O_Å": 1.619, "its_metals": "Sn at 1.92 Å (3 O)", "Bader_charge_e": -0.05}], "atoms_within_3.5_Å_of_the_moving_H_xyz": "H 0.00 0.00 0.00; O -0.20 1.17 -1.10; Sn 0.75 -1.67 0.56; Zn -0.73 0.39 2.15; O -1.88 -1.96 -0.41; O 0.89 1.45 2.20; Zn 1.58 1.59 -1.71; Zn -2.84 -0.23 0.32; O -2.22 1.26 1.39; O 1.11 -2.44 -1.22; Zn 2.62 0.81 1.32; O 2.47 -1.19 1.48; Sn -1.65 0.99 -2.46; Zn 0.75 -1.44 -2.83; O -1.08 -0.98 -2.92; O 3.14 1.22 -0.56; O -0.22 -3.03 1.73", "imaginary_wavenumber_cm⁻¹": 897}, "end": {"hydrogen_is": "a hydroxyl", "hydrogen": [{"nearest_O_Å": 0.979, "next_O_Å": 2.11, "between_those_O_Å": 3.04, "nearest_O's_metals": "Zn at 2.01 Å (4 O), Sn at 2.07 Å (5 O)", "Bader_charge_e": 0.61}], "trapped_electrons": {"of_the_highest_filled_level": "Sn with 3 O has 17% (and gains 0.90 e), Zn with 3 O has 11% (and gains 0.27 e)", "closest_of_those_metals": "Sn–Zn at 2.64 Å, against 3.56 in the perfect film"}}, "end_over_the_start_eV": {"r²SCAN": 0.07, "HSE06": -0.01, "DD-PBE0": 0.0, "HISS": 0.07, "HSE06, relaxed": -0.01}, "barrier_eV": {"r²SCAN": 1.62, "HSE06": 1.65, "DD-PBE0": 1.67, "HISS": 1.81, "HSE06, relaxed": 1.65}, "barrier's_range_across_methods": {"eV": 0.19, "percent_of_their_mean": 11}, "zero-point_change_eV": -0.1, "rates": {"100 °C": {"prefactor_THz": 1900.0, "log10_of_the_rate_per_second": {"r²SCAN": -6.6, "HSE06": -7.0, "DD-PBE0": -7.3, "HISS": -9.2, "HSE06, relaxed": -7.1}, "range_in_decades": 2.5, "H's_rate_over_D's": 2.4}, "250 °C": {"prefactor_THz": 950.0, "log10_of_the_rate_per_second": {"r²SCAN": -0.7, "HSE06": -0.9, "DD-PBE0": -1.1, "HISS": -2.5, "HSE06, relaxed": -1.0}, "range_in_decades": 1.8, "H's_rate_over_D's": 1.8}, "400 °C": {"prefactor_THz": 710.0, "log10_of_the_rate_per_second": {"r²SCAN": 2.7, "HSE06": 2.5, "DD-PBE0": 2.3, "HISS": 1.3, "HSE06, relaxed": 2.5}, "range_in_decades": 1.4, "H's_rate_over_D's": 1.6}}}]}], "note_on_the_runs": "A run of rough relaxations has up to four, with the time of all and the steps of the longest.", "run_times": ["rough r²SCAN relaxations of a search, in our DFT code, 9 runs (155 atoms): 461 to 1,711 s each on 4 vCPUs (AMD EPYC, Intel Xeon).", "rough r²SCAN bands, with their saddles and descents, in our DFT code, 24 runs (155 atoms): 492 to 3,757 s each on 4 vCPUs (AMD EPYC, Intel Xeon).", "r²SCAN saddle search and single point, in our DFT code, 4 runs (155 atoms): 265 to 557 s each on 8 vCPUs (AMD EPYC, Intel Xeon).", "single points in HSE06, DD-PBE0, HISS, with the search for lower states, in our DFT code, 4 runs (155 atoms): 35 to 52 s each on one H100.", "HSE06 saddle search and single point, in our DFT code, 2 runs (155 atoms): 27 to 29 s each on one H100.", "r²SCAN relaxation and single point, in our DFT code, 3 runs (155 atoms): 171 to 373 s each on 8 vCPUs (AMD EPYC, Intel Xeon).", "single points in HSE06, DD-PBE0, HISS, with the search for lower states, in our DFT code, 2 runs (155 atoms): 1,094 to 1,587 s each on 16 vCPUs (Intel Xeon).", "HSE06 relaxation and single point, in our DFT code, 2 runs (155 atoms): 326 to 426 s each on 16 vCPUs (AMD EPYC).", "the whole cell's rough r²SCAN force constants, by finite differences, in our DFT code, 4 runs (155 atoms): 2,725 to 3,595 s each on 16 vCPUs (AMD EPYC, Intel Xeon).", "HSE06 relaxation and single point, in our DFT code (155 atoms): 25 s on one H100.", "HSE06 saddle search and single point, in our DFT code (155 atoms): 509 s on 16 vCPUs (AMD EPYC)."]}